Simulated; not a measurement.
{"series": "Selective deposition: each precursor on a layer of EtOH [ethanol] on bare C54-TiSi₂(001)", "what_changes": "the precursor", "about": "These values are gathered from the members' own records, and the series may have further members that aren't given here. A pair of members is compared in the methods that have both. The methods disagree on it if two put it in opposite orders, each by more than any stated margin, and it's otherwise too close to tell if one is within that margin. Signs are counted likewise. A percentage is null where the mean size is within the margin. Agreement between methods doesn't show that they're right.", "quantities": [{"quantity": "the whole precursor's adsorption energy on the full layer, in eV", "methods_and_checks": ["Plane-wave PAW DFT on slabs in the DFT code. Learned potentials proposed the structures, r²SCAN+rVV10 converged them, and any other method is a single point on those. Energies have no zero-point terms. Each member has the fastest of its searched reactions, by transition-state theory at 250 °C and 10 Pa, so the sort can change along the series. A product can fall back until its by-product leaves, or until a further step uses it up, which is assumed to take a second. An H atom that splits off an arriving molecule on a metal is assumed not to return. The layer is one packing in a small periodic cell, on an ideal slab, and a missing molecule repeats in every cell. A real layer has a range of gaps, and boundaries and dirt, and can spread aside to make room. A co-reactant can also change it, as by hydrolysing a silane's remaining ligands. So these numbers don't say whether a real film grows. No barrier in a layer has been checked against a measurement. Forty cases on layers were searched again, from another seed and with twice the effort. In r²SCAN+rVV10, 76 bound states moved by 0.06 eV on average (5% of the binding), and three were lower by 0.2 to 0.9 eV. 126 reactions' tops moved by 0.15 eV (13% of their mean distance from the gas's level): 12 were lower by 0.2 to 1.3 eV, and 14 higher by 0.2 to 1.0. So the fastest rate at 250 °C moved over a hundredfold on 17 of 75 faces. Both searches share their potentials and their rules for sites, and can miss the same path. These are calculated steps on ideal slabs, and no forecast of whether or where a film grows, even where the methods agree. A rule that we built on such steps called 22 of 50 published cases of selective deposition rightly (44%), where always saying “no selectivity” gets 25."], "members": [{"member": "Hf(NMe₂)₄ [tetrakis(dimethylamido)hafnium]", "r²SCAN+rVV10": -0.62, "rev-vdW-DF2": -0.5, "optB88-vdW": -0.77}, {"member": "MoCl₅ [molybdenum pentachloride]", "note": "It's held by a transfer of charge, with no bond, and so this depends on its coverage.", "r²SCAN+rVV10": -1.52, "rev-vdW-DF2": -1.25, "optB88-vdW": -1.45}, {"member": "MoO₂Cl₂ [dichlorodioxomolybdenum]", "note": "It binds more strongly beyond a barrier to its entry.", "r²SCAN+rVV10": -0.56, "rev-vdW-DF2": -0.54, "optB88-vdW": -0.68}]}, {"quantity": "the energy of the fastest reaction's top on the full layer, from the reactants, in eV", "methods_and_checks": ["Plane-wave PAW DFT on slabs in the DFT code. Learned potentials proposed the structures, r²SCAN+rVV10 converged them, and any other method is a single point on those. Energies have no zero-point terms. Each member has the fastest of its searched reactions, by transition-state theory at 250 °C and 10 Pa, so the sort can change along the series. A product can fall back until its by-product leaves, or until a further step uses it up, which is assumed to take a second. An H atom that splits off an arriving molecule on a metal is assumed not to return. The layer is one packing in a small periodic cell, on an ideal slab, and a missing molecule repeats in every cell. A real layer has a range of gaps, and boundaries and dirt, and can spread aside to make room. A co-reactant can also change it, as by hydrolysing a silane's remaining ligands. So these numbers don't say whether a real film grows. No barrier in a layer has been checked against a measurement. Forty cases on layers were searched again, from another seed and with twice the effort. In r²SCAN+rVV10, 76 bound states moved by 0.06 eV on average (5% of the binding), and three were lower by 0.2 to 0.9 eV. 126 reactions' tops moved by 0.15 eV (13% of their mean distance from the gas's level): 12 were lower by 0.2 to 1.3 eV, and 14 higher by 0.2 to 1.0. So the fastest rate at 250 °C moved over a hundredfold on 17 of 75 faces. Both searches share their potentials and their rules for sites, and can miss the same path. These are calculated steps on ideal slabs, and no forecast of whether or where a film grows, even where the methods agree. A rule that we built on such steps called 22 of 50 published cases of selective deposition rightly (44%), where always saying “no selectivity” gets 25."], "members": [{"member": "Hf(NMe₂)₄ [tetrakis(dimethylamido)hafnium]", "note": "[C₂H₅O]* + Hf(NMe₂)₄ → NMe₂* + [C₂H₅O]Hf(NMe₂)₃, where the inhibitor's group is in square brackets. Its top is a constrained structure, and no saddle. Somewhere on its path other bonds changed too, or an inhibitor was pushed up.", "r²SCAN+rVV10": 0.19, "rev-vdW-DF2": 0.45, "optB88-vdW": -0.1}, {"member": "MoCl₅ [molybdenum pentachloride]", "note": "MoCl₅ → MoCl₄* + Cl*. Its top is a constrained structure, and no saddle. Somewhere on its path inhibitors have moved across the face, with no barrier calculated for that. Somewhere on its path other bonds changed too, or an inhibitor was pushed up.", "r²SCAN+rVV10": -1.03, "rev-vdW-DF2": -0.7, "optB88-vdW": -0.87}, {"member": "MoO₂Cl₂ [dichlorodioxomolybdenum]", "note": "MoO₂Cl₂ → MoO₂Cl* + Cl*. Its top is a constrained structure, and no saddle.", "r²SCAN+rVV10": -0.26, "rev-vdW-DF2": -0.11, "optB88-vdW": -0.32}]}, {"quantity": "the whole precursor's adsorption energy on the layer with one molecule missing, in eV", "methods_and_checks": ["Plane-wave PAW DFT on slabs in the DFT code. Learned potentials proposed the structures, r²SCAN+rVV10 converged them, and any other method is a single point on those. Energies have no zero-point terms. Each member has the fastest of its searched reactions, by transition-state theory at 250 °C and 10 Pa, so the sort can change along the series. A product can fall back until its by-product leaves, or until a further step uses it up, which is assumed to take a second. An H atom that splits off an arriving molecule on a metal is assumed not to return. The layer is one packing in a small periodic cell, on an ideal slab, and a missing molecule repeats in every cell. A real layer has a range of gaps, and boundaries and dirt, and can spread aside to make room. A co-reactant can also change it, as by hydrolysing a silane's remaining ligands. So these numbers don't say whether a real film grows. No barrier in a layer has been checked against a measurement. Forty cases on layers were searched again, from another seed and with twice the effort. In r²SCAN+rVV10, 76 bound states moved by 0.06 eV on average (5% of the binding), and three were lower by 0.2 to 0.9 eV. 126 reactions' tops moved by 0.15 eV (13% of their mean distance from the gas's level): 12 were lower by 0.2 to 1.3 eV, and 14 higher by 0.2 to 1.0. So the fastest rate at 250 °C moved over a hundredfold on 17 of 75 faces. Both searches share their potentials and their rules for sites, and can miss the same path. These are calculated steps on ideal slabs, and no forecast of whether or where a film grows, even where the methods agree. A rule that we built on such steps called 22 of 50 published cases of selective deposition rightly (44%), where always saying “no selectivity” gets 25."], "members": [{"member": "Hf(NMe₂)₄ [tetrakis(dimethylamido)hafnium]", "r²SCAN+rVV10": -0.83, "rev-vdW-DF2": -0.72, "optB88-vdW": -1.05}, {"member": "MoCl₅ [molybdenum pentachloride]", "r²SCAN+rVV10": -2.66, "rev-vdW-DF2": -2.19, "optB88-vdW": -2.5}, {"member": "MoO₂Cl₂ [dichlorodioxomolybdenum]", "r²SCAN+rVV10": -1.93, "rev-vdW-DF2": -1.58, "optB88-vdW": -1.87}]}, {"quantity": "the energy of the fastest reaction's top on the layer with one molecule missing, from the reactants, in eV", "methods_and_checks": ["Plane-wave PAW DFT on slabs in the DFT code. Learned potentials proposed the structures, r²SCAN+rVV10 converged them, and any other method is a single point on those. Energies have no zero-point terms. Each member has the fastest of its searched reactions, by transition-state theory at 250 °C and 10 Pa, so the sort can change along the series. A product can fall back until its by-product leaves, or until a further step uses it up, which is assumed to take a second. An H atom that splits off an arriving molecule on a metal is assumed not to return. The layer is one packing in a small periodic cell, on an ideal slab, and a missing molecule repeats in every cell. A real layer has a range of gaps, and boundaries and dirt, and can spread aside to make room. A co-reactant can also change it, as by hydrolysing a silane's remaining ligands. So these numbers don't say whether a real film grows. No barrier in a layer has been checked against a measurement. Forty cases on layers were searched again, from another seed and with twice the effort. In r²SCAN+rVV10, 76 bound states moved by 0.06 eV on average (5% of the binding), and three were lower by 0.2 to 0.9 eV. 126 reactions' tops moved by 0.15 eV (13% of their mean distance from the gas's level): 12 were lower by 0.2 to 1.3 eV, and 14 higher by 0.2 to 1.0. So the fastest rate at 250 °C moved over a hundredfold on 17 of 75 faces. Both searches share their potentials and their rules for sites, and can miss the same path. These are calculated steps on ideal slabs, and no forecast of whether or where a film grows, even where the methods agree. A rule that we built on such steps called 22 of 50 published cases of selective deposition rightly (44%), where always saying “no selectivity” gets 25."], "members": [{"member": "Hf(NMe₂)₄ [tetrakis(dimethylamido)hafnium]", "note": "Hf(NMe₂)₄ → C₈H₂₃HfN₄* + H*, by C–H scission. Its product has a HfC₈H₂₃N₄ with no bond to the face or the layer. Whether that would stay wasn't calculated. Somewhere on its path inhibitors have moved across the face, with no barrier calculated for that. Somewhere on its path other bonds changed too, or an inhibitor was pushed up. The full layer has an easier path, which does worse without the missing molecule.", "r²SCAN+rVV10": 0.93, "rev-vdW-DF2": 1.06, "optB88-vdW": 0.77}, {"member": "MoCl₅ [molybdenum pentachloride]", "note": "[C₂H₅O]* + MoCl₅ → Cl* + [C₂H₅O]MoCl₄, where the inhibitor's group is in square brackets. Its top is a constrained structure, and no saddle.", "r²SCAN+rVV10": -1.54, "rev-vdW-DF2": -1.08, "optB88-vdW": -1.37}, {"member": "MoO₂Cl₂ [dichlorodioxomolybdenum]", "note": "MoO₂Cl₂ → MoO₂Cl* + Cl*. Somewhere on its path inhibitors have moved across the face, with no barrier calculated for that. Somewhere on its path other bonds changed too, or an inhibitor was pushed up.", "r²SCAN+rVV10": -1.25, "rev-vdW-DF2": -0.96, "optB88-vdW": -1.1}]}]}